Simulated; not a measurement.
{"material": "P-4m2 AlInAs₂(001) [zincblende (100)] on F-43m GaP(100)", "family": "junctions of semiconductors and insulators", "design": {"substrate": "GaP", "film": "AlInAs2", "fit": 1}, "method": "One abrupt interface between two stoichiometric slabs in vacuum, at 0 K, with the film strained to the substrate. Indices are on the axes of each space group's standard setting. Each crystal was relaxed beforehand in r²SCAN+rVV10 in VASP. The learned potential PET-MAD ranked its faces and endings, and with D3 chose the arrangement, and but for magnetic metals and some other magnets set the film's thinning and inner displacements and each slab's far face, which DFT holds as they are. r²SCAN+rVV10 in our DFT code (PAW, 480 eV, dipole correction) relaxed up to 6 Å on each side of the interface, and the same atoms of each slab alone, for up to three pairs of endings. The values are those of the pair with the highest work of separation less the cost of its two cuts, which is the potential's less what the bare slabs gain in DFT. Band edges are those of the unstrained bulk crystals in HSE06, plus any spin–orbit shift from r²SCAN in VASP, lined up by the atoms' potentials in each slab's middle, and followed to the interface along any field there.", "check_against_measurements": {"summary": "The valence offsets were compared with published measurements on 103 pairs, whatever face was measured, and the conduction offsets on 40, many of them derived from measured gaps. They were 0.91 and 0.93 eV off (root mean square). Half of the valence offsets were within 0.38 eV, but 19 missed by over 1 eV, and the worst by 3.9 eV. Sorted afterwards, those with a face that is said to be made neutral by a partly filled plane, or with a warning of a field, did no better than predicting no change, and those with a gap of over 6 eV were about 1.2 eV off. The work and the dipole are unchecked. About a fifth of the library was added after this comparison: most of its magnets, ordered alloys and semimetals, every crystal of over 24 atoms, and those with Pr, Nd or a noble gas.", "properties": {"valence offset": {"bar": "missed, with a mean error in a change of 0.92 eV, against a bar of 0.35 and 1.76 for predicting no change", "least_change_taken_as_resolved": "0.95 eV"}, "conduction offset": {"bar": "missed, with a mean error in a change of 0.70 eV, against a bar of 0.35 and 1.42 for predicting no change", "least_change_taken_as_resolved": "0.95 eV"}}}, "warnings": ["Under this face, AlInAs₂'s ordered cell has planes with unlike shares of In and Al, where a random alloy's are alike. So its bare levels and the values belong to this ordering and ending, and needn't be the alloy's.", "AlInAs₂ is a small ordered cell, which stands for a crystal whose mixed atoms are usually disordered. Its gap and band edges may differ from a random one's by a few tenths of an eV.", "Nothing tests how far the two crystals would react in time, or whether this interface could be grown. Other faces, endings or oxygen contents can give very different values."], "caution": "Some of these results are doubtful; see the notes after them.", "substrate": {"formula": "GaP", "space_group": "F-43m", "lattice_lengths_A": [5.434, 5.434, 5.434], "face": "(100)", "cells_in_the_ending": 2, "outer_planes_before_relaxing": "Ga, P₂ at 1.4 Å, Ga₂ at 2.7 Å", "on_the_relaxed_bare_face": "each element's outermost atom lies at a depth of 0.0 Å for Ga and 0.2 Å for P", "hse06_gap_eV": 2.21, "r2scan_rvv10_gap_without_spin_orbit_coupling_eV": 1.79, "spin_orbit_coupling_included": true, "bare_ionisation_energy_eV": 5.3, "bare_electron_affinity_eV": 3.08}, "film": {"formula": "AlInAs2", "space_group": "P-4m2", "lattice_lengths_A": [4.14, 4.14, 5.898], "face": "(001)", "cells_in_the_ending": 2, "outer_planes_before_relaxing": "In, As₂ at 1.6 Å, Al₂ at 2.9 Å", "on_the_relaxed_bare_face": "each element's outermost atom lies at a depth of 0.0 Å for In, 0.2 Å for As and 1.6 Å for Al", "note": "The lattice lengths are the unstrained crystal's, and the bare levels the strained film's.", "hse06_gap_eV": 1.4, "r2scan_rvv10_gap_without_spin_orbit_coupling_eV": 1.22, "spin_orbit_coupling_included": true, "bare_ionisation_energy_eV": 5.14, "bare_electron_affinity_eV": 3.74}, "fit": "8 cells of AlInAs₂(001) on 10 of GaP(100), with [110] along [02-1], in 147.7 Å² and 268 atoms; the film is strained by +3.8% and +3.8% in the plane and −4.2% along its normal", "values": {"valence_offset_eV": -0.09, "conduction_offset_eV": -0.9, "work_of_separation_J_per_m2": 0.9, "shortest_distance_across_A": 2.4, "interface_dipole_eV": -0.24, "alignment": "between types I and II, as the two valence edges are nearly level"}, "standard_errors": {}, "definitions": {"valence_offset_eV": "The film's valence edge less the substrate's.", "conduction_offset_eV": "The film's conduction edge less the substrate's.", "work_of_separation_J_per_m2": "The energy to part the interface into two relaxed slabs, with the film still strained.", "shortest_distance_across_A": "The shortest distance between an atom of the substrate and one of the film.", "interface_dipole_eV": "How far joining raises the film's levels against the substrate's, from where a common vacuum level puts them."}, "search": ["the learned potential PET-MAD, with D3's dispersion, relaxed 32 placings of 2 pairs of endings, and has a work of separation of 0.84 J/m² for this one", "GaP(100) is made neutral by a partly filled outer plane, and ends, before relaxing and in 2 cells of its face, in Ga, P₂ at 1.4 Å, Ga₂ at 2.7 Å", "AlInAs₂(001) is made neutral by a partly filled outer plane, and ends, before relaxing and in 2 cells of its face, in In, As₂ at 1.6 Å, Al₂ at 2.9 Å", "AlInAs₂'s indices are on its ordered cell's axes, and its (001) is the (100) face of its parent zincblende"], "other_endings": ["in the same DFT with GaP ending in P, Ga₂ at 1.4 Å, P₂ at 2.7 Å, which ranks 0.45 J/m² behind: valence offset +1.00 eV, conduction offset +0.19 eV, dipole −0.56 eV and work of separation 0.82 J/m², with a bare ionisation energy of 6.71 eV for GaP and As–P nearest across (its joined cell's furthest atom, of In, moved 1.07 Å; less sure, for states deep in a bare slab's gap and a rearranged bare slab)"], "bonding": "shortest distance across 2.40 Å (As–Ga, the film's atom first); contacts within 1.17 times their covalent radii and 0.7 Å of both atoms' shortest: As–Ga 4.1 per nm² at 2.40–2.51 Å, In–P 5.4 per nm² at 2.47–2.70 Å, In–Ga 0.7 per nm² at 2.74 Å", "structure": {"cell_A": [[-3.843, 11.528, 0.0], [-11.528, -3.843, 0.0], [0.0, 0.0, 53.76]], "symbols": "Ga P P Ga Ga P P Ga Ga P P Ga Ga P P Ga Ga P P Ga Ga P P Ga Ga P P Ga Ga P P Ga Ga P P Ga Ga P P Ga Ga P P Ga Ga P P Ga Ga P P Ga Ga P P Ga Ga P P Ga Ga P P Ga Ga P P Ga Ga P P Ga Ga P P Ga Ga P P Ga Ga P P Ga Ga P P Ga Ga P P Ga Ga P P Ga Ga P P Ga Ga P P Ga Ga P P Ga Ga P P Ga Ga P P Ga Ga P P Ga Ga P P Ga Ga P P Ga Ga P P Ga Ga P P Ga Ga P P Ga In As As Al Al As As In In As As Al Al As As In In As As Al Al As As In In As As Al Al As As In In As As Al Al As As In In As As Al Al As As In In As As Al Al As As In In As As Al Al As As In In As As Al Al As As In In As As Al Al As As In In As As Al Al As As In In As As Al Al As As In In As As Al Al As As In In As As Al Al As As In In As As Al Al As As In In As As Al Al As As In", "substrate_atoms": 140, "positions_from_the_learned_potential_A": [[-9.61, 5.77, 7.1], [-9.6, 3.59, 7.23], [-5.76, 4.1, 7.23], [-11.52, 3.84, 8.68], [-7.68, 3.84, 8.68], [-7.69, 5.76, 10.06], [-7.68, 1.92, 10.07], [-5.76, 1.92, 11.42], [-9.61, 1.92, 11.41], [-9.61, 3.84, 12.77], [-5.76, 3.84, 12.77], [-7.69, -0.0, 14.13], [-7.69, 3.84, 14.13], [-7.69, 5.76, 15.49], [-7.69, 1.92, 15.49], [-9.61, 5.76, 16.85], [-9.61, 1.92, 16.85], [-9.61, 3.84, 18.21], [-5.76, 3.84, 18.21], [-7.67, -0.02, 19.56], [-7.68, 3.84, 19.6], [-7.66, 5.81, 20.89], [-7.65, 1.86, 20.98], [-5.77, 1.92, 22.43], [-5.71, 5.97, 22.25], [-9.53, 3.85, 23.37], [-5.84, 4.07, 23.64], [-7.82, 4.64, 24.68], [-9.61, -1.92, 7.1], [-13.44, 7.43, 7.23], [-9.6, 7.94, 7.23], [-15.37, 7.68, 8.68], [-11.53, 7.68, 8.68], [-7.69, -1.92, 10.06], [-11.52, 5.76, 10.07], [-9.6, 5.76, 11.42], [-13.45, 5.76, 11.41], [-13.45, 7.69, 12.77], [-9.61, 7.69, 12.77], [-11.53, 3.84, 14.13], [-11.53, 7.69, 14.13], [-7.69, -1.92, 15.49], [-11.53, 5.76, 15.49], [-9.61, -1.92, 16.85], [-13.45, 5.76, 16.85], [-13.45, 7.69, 18.21], [-9.61, 7.69, 18.21], [-11.52, 3.81, 19.56], [-11.54, 7.71, 19.54], [-7.71, -1.93, 20.93], [-11.53, 5.78, 20.82], [-9.64, 5.89, 22.17], [-9.59, 9.44, 22.26], [-13.62, 7.67, 23.48], [-9.5, 7.6, 23.76], [-11.64, 7.63, 24.58], [-13.45, 1.92, 7.1], [-1.92, 3.59, 7.23], [-9.6, 0.25, 7.23], [-3.84, 3.84, 8.68], [-11.53, -0.0, 8.68], [-11.53, 1.92, 10.06], [-11.52, -1.92, 10.07], [-9.6, -1.92, 11.42], [-1.92, 1.92, 11.41], [-1.92, 3.84, 12.77], [-9.61, -0.0, 12.77], [-0.0, 0.0, 14.13], [-11.53, -0.0, 14.13], [-11.53, 1.92, 15.49], [-11.53, -1.92, 15.49], [-1.92, 5.76, 16.85], [-1.92, 1.92, 16.85], [-1.92, 3.84, 18.21], [-9.61, 0.0, 18.21], [-0.01, -0.0, 19.58], [-11.54, 0.01, 19.57], [-11.51, 1.9, 20.97], [-11.62, -1.89, 20.93], [-9.68, -1.93, 22.22], [-9.57, 1.78, 22.3], [-1.97, 3.93, 23.83], [-9.75, -0.15, 23.78], [-11.66, -0.23, 25.29], [-5.76, 9.61, 7.1], [-5.76, 7.43, 7.23], [-13.45, 4.1, 7.23], [-7.68, 7.68, 8.68], [-3.84, 7.68, 8.68], [-3.84, 9.61, 10.06], [-3.84, 5.76, 10.07], [-13.44, 1.92, 11.42], [-5.76, 5.76, 11.41], [-5.76, 7.69, 12.77], [-13.45, 3.84, 12.77], [-3.84, 3.84, 14.13], [-3.84, 7.69, 14.13], [-3.84, 9.61, 15.49], [-3.84, 5.76, 15.49], [-5.76, 9.61, 16.85], [-5.76, 5.76, 16.85], [-5.76, 7.69, 18.21], [-13.45, 3.84, 18.21], [-3.84, 3.87, 19.59], [-3.83, 7.68, 19.55], [-3.84, 9.58, 20.88], [-3.76, 5.8, 20.96], [-13.39, 2.01, 22.41], [-13.4, 5.75, 22.18], [-5.81, 7.75, 23.74], [-13.25, 3.99, 23.75], [-3.77, 8.18, 24.83], [-5.76, 1.92, 7.1], [-5.76, -0.25, 7.23], [-1.92, 0.25, 7.23], [-7.68, -0.0, 8.68], [-3.84, -0.0, 8.68], [-3.84, 1.92, 10.06], [-7.68, 9.6, 10.07], [-5.76, 9.61, 11.42], [-5.76, -1.92, 11.41], [-5.76, -0.0, 12.77], [-1.92, 0.0, 12.77], [-7.69, 7.69, 14.13], [-3.84, 0.0, 14.13], [-3.84, 1.92, 15.49], [-7.69, 9.61, 15.49], [-5.76, 1.92, 16.85], [-9.61, 9.61, 16.85], [-5.76, -0.0, 18.21], [-1.92, 0.0, 18.21], [-7.68, 7.68, 19.52], [-3.85, 0.01, 19.6], [-3.89, 1.96, 20.98], [-7.7, 9.56, 20.87], [-5.77, 9.51, 22.21], [-2.0, 2.0, 22.38], [-5.64, -0.18, 23.67], [-1.95, -0.05, 23.5], [-3.66, -0.73, 24.85], [-11.74, -0.21, 46.66], [-5.68, 6.37, 46.5], [-2.43, 4.74, 46.51], [-3.09, 2.67, 45.13], [-6.93, 4.59, 45.13], [-5.02, 3.62, 43.82], [-3.09, 7.49, 43.82], [-11.74, -0.21, 42.28], [-4.06, 5.55, 42.28], [-5.98, 6.51, 40.74], [-2.13, 4.59, 40.74], [-3.09, 2.67, 39.46], [-6.94, 4.59, 39.46], [-5.02, 3.63, 38.17], [-3.09, 7.47, 38.17], [-11.74, -0.21, 36.63], [-4.06, 5.55, 36.63], [-5.98, 6.51, 35.1], [-2.13, 4.59, 35.1], [-3.09, 2.67, 33.81], [-6.94, 4.59, 33.81], [-5.02, 3.63, 32.52], [-3.09, 7.47, 32.52], [-11.74, -0.21, 30.98], [-4.06, 5.55, 30.98], [-6.05, 6.5, 29.4], [-2.18, 4.5, 29.42], [-3.0, 2.47, 28.16], [-7.04, 4.51, 28.22], [-5.3, 2.94, 27.19], [-3.53, 6.81, 26.82], [-4.01, 4.45, 25.37], [-13.67, 5.56, 46.66], [-3.76, 0.61, 46.5], [-4.35, 10.51, 46.51], [-5.01, 8.44, 45.13], [-5.01, -1.17, 45.13], [-6.94, 9.38, 43.82], [-1.17, 1.72, 43.82], [-13.66, 5.55, 42.28], [-2.14, -0.21, 42.28], [-4.06, 0.75, 40.74], [-4.06, 10.36, 40.74], [-5.02, 8.43, 39.46], [-5.02, -1.17, 39.46], [-6.94, 9.4, 38.17], [-1.17, 1.71, 38.17], [-13.66, 5.55, 36.63], [-2.14, -0.21, 36.63], [-4.06, 0.75, 35.1], [-4.06, 10.36, 35.1], [-5.02, 8.43, 33.81], [-5.02, -1.17, 33.81], [-6.94, 9.4, 32.52], [-1.17, 1.71, 32.52], [-13.66, 5.55, 30.98], [-2.14, -0.21, 30.98], [-4.0, 0.7, 29.53], [-4.02, 10.34, 29.29], [-5.24, 8.43, 27.94], [-4.95, -1.12, 28.18], [-7.37, 9.2, 26.63], [-0.91, 1.67, 26.66], [-3.99, 10.9, 25.21], [-5.98, 1.71, 46.66], [-11.45, 4.45, 46.5], [-8.2, 2.82, 46.51], [-8.86, 0.75, 45.13], [-12.7, 2.67, 45.13], [-10.79, 1.7, 43.82], [-8.85, 5.56, 43.82], [-5.98, 1.71, 42.28], [-9.82, 3.63, 42.28], [-11.74, 4.59, 40.74], [-7.9, 2.67, 40.74], [-8.86, 0.75, 39.46], [-12.7, 2.67, 39.46], [-10.78, 1.71, 38.17], [-8.86, 5.55, 38.17], [-5.98, 1.71, 36.63], [-9.82, 3.63, 36.63], [-11.74, 4.59, 35.1], [-7.9, 2.67, 35.1], [-8.86, 0.75, 33.81], [-12.7, 2.67, 33.81], [-10.78, 1.71, 32.52], [-8.86, 5.55, 32.52], [-5.98, 1.71, 30.98], [-9.82, 3.63, 30.98], [-11.76, 4.65, 29.29], [-7.95, 2.7, 29.58], [-8.93, 0.93, 28.22], [-12.88, 2.62, 28.11], [-11.01, 1.6, 26.82], [-8.97, 5.2, 26.75], [-11.05, 3.75, 25.32], [-7.9, 7.48, 46.66], [-9.53, -1.31, 46.5], [-10.12, 8.59, 46.51], [-10.78, 6.52, 45.13], [-10.78, -3.09, 45.13], [-12.71, 7.46, 43.82], [-6.93, -0.2, 43.82], [-7.9, 7.47, 42.28], [-7.9, -2.13, 42.28], [-9.82, -1.17, 40.74], [-9.82, 8.44, 40.74], [-10.78, 6.51, 39.46], [-10.78, -3.09, 39.46], [-12.7, 7.47, 38.17], [-6.94, -0.21, 38.17], [-7.9, 7.47, 36.63], [-7.9, -2.13, 36.63], [-9.82, -1.17, 35.1], [-9.82, 8.44, 35.1], [-10.78, 6.51, 33.81], [-10.78, -3.09, 33.81], [-12.7, 7.47, 32.52], [-6.94, -0.21, 32.52], [-7.9, 7.47, 30.98], [-7.9, -2.13, 30.98], [-9.77, -1.1, 29.43], [-9.76, 8.51, 29.49], [-10.62, 6.7, 28.03], [-10.62, -3.01, 28.06], [-12.16, 8.25, 26.82], [-6.64, 0.58, 27.24], [-7.65, -0.55, 25.16]], "relaxed_positions_A": [[-9.61, 5.77, 7.1], [-9.6, 3.59, 7.23], [-5.76, 4.1, 7.23], [-11.52, 3.84, 8.68], [-7.68, 3.84, 8.68], [-7.69, 5.76, 10.06], [-7.68, 1.92, 10.07], [-5.76, 1.92, 11.42], [-9.61, 1.92, 11.41], [-9.61, 3.84, 12.77], [-5.76, 3.84, 12.77], [-7.69, 0.0, 14.13], [-7.69, 3.84, 14.13], [-7.69, 5.76, 15.49], [-7.69, 1.92, 15.49], [-9.61, 5.76, 16.85], [-9.61, 1.92, 16.85], [-9.61, 3.84, 18.21], [-5.76, 3.84, 18.21], [-7.67, -0.02, 19.56], [-7.68, 3.84, 19.6], [-7.66, 5.81, 20.9], [-7.64, 1.87, 20.98], [-5.77, 1.93, 22.43], [-5.71, 5.97, 22.24], [-9.51, 3.86, 23.38], [-5.84, 4.07, 23.64], [-7.82, 4.76, 24.67], [-9.61, -1.92, 7.1], [-13.44, 7.43, 7.23], [-9.6, 7.94, 7.23], [-15.37, 7.68, 8.68], [-11.53, 7.68, 8.68], [-7.69, -1.92, 10.06], [-11.52, 5.76, 10.07], [-9.6, 5.76, 11.42], [-13.45, 5.76, 11.41], [-13.45, 7.69, 12.77], [-9.61, 7.69, 12.77], [-11.53, 3.84, 14.13], [-11.53, 7.69, 14.13], [-7.69, -1.92, 15.49], [-11.53, 5.76, 15.49], [-9.61, -1.92, 16.85], [-13.45, 5.76, 16.85], [-13.45, 7.69, 18.21], [-9.61, 7.69, 18.21], [-11.52, 3.81, 19.57], [-11.54, 7.71, 19.53], [-7.7, -1.92, 20.94], [-11.53, 5.78, 20.82], [-9.64, 5.89, 22.17], [-9.59, 9.43, 22.26], [-13.63, 7.67, 23.49], [-9.47, 7.6, 23.78], [-11.63, 7.63, 24.56], [-13.45, 1.92, 7.1], [-1.92, 3.59, 7.23], [-9.6, 0.25, 7.23], [-3.84, 3.84, 8.68], [-11.53, -0.0, 8.68], [-11.53, 1.92, 10.06], [-11.52, -1.92, 10.07], [-9.6, -1.92, 11.42], [-1.92, 1.92, 11.41], [-1.92, 3.84, 12.77], [-9.61, 0.0, 12.77], [0.0, 0.0, 14.13], [-11.53, 0.0, 14.13], [-11.53, 1.92, 15.49], [-11.53, -1.92, 15.49], [-1.92, 5.76, 16.85], [-1.92, 1.92, 16.85], [-1.92, 3.84, 18.21], [-9.61, 0.0, 18.21], [-0.01, -0.0, 19.58], [-11.54, 0.0, 19.57], [-11.51, 1.89, 20.98], [-11.62, -1.89, 20.94], [-9.68, -1.92, 22.23], [-9.57, 1.78, 22.31], [-1.96, 3.93, 23.85], [-9.74, -0.15, 23.8], [-11.65, -0.24, 25.29], [-5.76, 9.61, 7.1], [-5.76, 7.43, 7.23], [-13.45, 4.1, 7.23], [-7.68, 7.68, 8.68], [-3.84, 7.68, 8.68], [-3.84, 9.61, 10.06], [-3.84, 5.76, 10.07], [-13.44, 1.92, 11.42], [-5.76, 5.76, 11.41], [-5.76, 7.69, 12.77], [-13.45, 3.84, 12.77], [-3.84, 3.84, 14.13], [-3.84, 7.69, 14.13], [-3.84, 9.61, 15.49], [-3.84, 5.76, 15.49], [-5.76, 9.61, 16.85], [-5.76, 5.76, 16.85], [-5.76, 7.69, 18.21], [-13.45, 3.84, 18.21], [-3.84, 3.87, 19.59], [-3.83, 7.68, 19.55], [-3.84, 9.57, 20.9], [-3.76, 5.79, 20.96], [-13.39, 2.0, 22.42], [-13.41, 5.75, 22.19], [-5.84, 7.73, 23.76], [-13.26, 3.98, 23.76], [-3.78, 8.18, 24.83], [-5.76, 1.92, 7.1], [-5.76, -0.25, 7.23], [-1.92, 0.25, 7.23], [-7.68, -0.0, 8.68], [-3.84, -0.0, 8.68], [-3.84, 1.92, 10.06], [-7.68, 9.6, 10.07], [-5.76, 9.61, 11.42], [-5.76, -1.92, 11.41], [-5.76, 0.0, 12.77], [-1.92, 0.0, 12.77], [-7.69, 7.69, 14.13], [-3.84, 0.0, 14.13], [-3.84, 1.92, 15.49], [-7.69, 9.61, 15.49], [-5.76, 1.92, 16.85], [-9.61, 9.61, 16.85], [-5.76, 0.0, 18.21], [-1.92, 0.0, 18.21], [-7.69, 7.68, 19.52], [-3.85, 0.01, 19.6], [-3.88, 1.96, 20.99], [-7.7, 9.56, 20.88], [-5.78, 9.49, 22.23], [-2.0, 2.0, 22.39], [-5.63, -0.17, 23.66], [-1.94, -0.06, 23.51], [-3.66, -0.73, 24.86], [-11.75, -0.21, 46.66], [-5.69, 6.37, 46.5], [-2.44, 4.74, 46.51], [-3.1, 2.67, 45.13], [-6.94, 4.59, 45.13], [-5.03, 3.62, 43.82], [-3.09, 7.49, 43.82], [-11.75, -0.21, 42.28], [-4.06, 5.55, 42.28], [-5.98, 6.51, 40.74], [-2.14, 4.59, 40.74], [-3.1, 2.67, 39.46], [-6.94, 4.59, 39.46], [-5.02, 3.63, 38.17], [-3.1, 7.47, 38.17], [-11.75, -0.21, 36.63], [-4.06, 5.55, 36.63], [-5.98, 6.51, 35.1], [-2.14, 4.59, 35.1], [-3.1, 2.67, 33.81], [-6.94, 4.59, 33.81], [-5.02, 3.63, 32.52], [-3.1, 7.47, 32.52], [-11.75, -0.21, 30.98], [-4.06, 5.55, 30.98], [-6.05, 6.5, 29.4], [-2.19, 4.5, 29.43], [-2.99, 2.46, 28.16], [-7.06, 4.51, 28.21], [-5.31, 2.92, 27.19], [-3.54, 6.79, 26.83], [-4.02, 4.47, 25.35], [-13.67, 5.56, 46.66], [-3.77, 0.61, 46.5], [-4.36, 10.51, 46.51], [-5.02, 8.44, 45.13], [-5.02, -1.17, 45.13], [-6.95, 9.38, 43.82], [-1.17, 1.72, 43.82], [-13.67, 5.55, 42.28], [-2.14, -0.21, 42.28], [-4.06, 0.75, 40.74], [-4.06, 10.36, 40.74], [-5.02, 8.43, 39.46], [-5.02, -1.17, 39.46], [-6.94, 9.39, 38.17], [-1.18, 1.71, 38.17], [-13.67, 5.55, 36.63], [-2.14, -0.21, 36.63], [-4.06, 0.75, 35.1], [-4.06, 10.36, 35.1], [-5.02, 8.43, 33.81], [-5.02, -1.17, 33.81], [-6.94, 9.39, 32.52], [-1.18, 1.71, 32.52], [-13.67, 5.55, 30.98], [-2.14, -0.21, 30.98], [-4.0, 0.71, 29.54], [-4.02, 10.34, 29.29], [-5.23, 8.43, 27.92], [-4.93, -1.13, 28.18], [-7.36, 9.17, 26.64], [-0.93, 1.67, 26.67], [-3.98, 10.89, 25.23], [-5.99, 1.71, 46.66], [-11.45, 4.45, 46.5], [-8.2, 2.82, 46.51], [-8.86, 0.75, 45.13], [-12.71, 2.67, 45.13], [-10.79, 1.69, 43.82], [-8.86, 5.56, 43.82], [-5.98, 1.71, 42.28], [-9.83, 3.63, 42.28], [-11.75, 4.59, 40.74], [-7.9, 2.67, 40.74], [-8.86, 0.75, 39.46], [-12.71, 2.67, 39.46], [-10.79, 1.71, 38.17], [-8.86, 5.55, 38.17], [-5.98, 1.71, 36.63], [-9.83, 3.63, 36.63], [-11.75, 4.59, 35.1], [-7.9, 2.67, 35.1], [-8.86, 0.75, 33.81], [-12.71, 2.67, 33.81], [-10.79, 1.71, 32.52], [-8.86, 5.55, 32.52], [-5.98, 1.71, 30.98], [-9.83, 3.63, 30.98], [-11.76, 4.65, 29.3], [-7.95, 2.71, 29.58], [-8.93, 0.94, 28.22], [-12.88, 2.6, 28.11], [-11.0, 1.59, 26.83], [-8.99, 5.21, 26.76], [-11.06, 3.73, 25.3], [-7.91, 7.48, 46.66], [-9.53, -1.31, 46.5], [-10.12, 8.59, 46.51], [-10.78, 6.52, 45.13], [-10.78, -3.09, 45.13], [-12.71, 7.46, 43.82], [-6.94, -0.2, 43.82], [-7.91, 7.47, 42.28], [-7.91, -2.13, 42.28], [-9.83, -1.17, 40.74], [-9.83, 8.43, 40.74], [-10.79, 6.51, 39.46], [-10.79, -3.09, 39.46], [-12.71, 7.47, 38.17], [-6.94, -0.21, 38.17], [-7.91, 7.47, 36.63], [-7.91, -2.13, 36.63], [-9.83, -1.17, 35.1], [-9.83, 8.43, 35.1], [-10.79, 6.51, 33.81], [-10.79, -3.09, 33.81], [-12.71, 7.47, 32.52], [-6.94, -0.21, 32.52], [-7.91, 7.47, 30.98], [-7.91, -2.13, 30.98], [-9.77, -1.09, 29.44], [-9.77, 8.52, 29.5], [-10.63, 6.71, 28.04], [-10.63, -3.0, 28.06], [-12.2, 8.2, 26.81], [-6.62, 0.59, 27.27], [-7.63, -0.55, 25.15]], "largest_force_eV_per_A": 0.04}, "notes_on_the_results": {"known_limit": "Our DFT code often warns that a k-mesh, which is shifted off Γ, lacks the crystal's symmetry. For 107 bulk crystals with that warning, the HSE06 gaps were within 0.1 eV of VASP's. Its effect on the slabs is untested. ", "warnings": ["GaP's bare levels, and so the dipole, are those of its partly filled plane, and may be far from a real surface's. So may the line-up, where the crystals hardly bond.", "AlInAs₂'s bare levels, and so the dipole, are those of its partly filled plane, and may be far from a real surface's. So may the line-up, where the crystals hardly bond.", "The joined cell has rearranged, moving an atom of In in AlInAs₂ by 2.1 Å, and another search could end elsewhere.", "The crystals have begun to react or mix, and the values include that. These atoms have lost at least half of their shortest bonds to their own crystal, and are bonded to the other: 1 In of AlInAs₂ (from As to P).", "Alone, the slab of AlInAs₂ has rearranged, moving an atom of In by 1.2 Å. Its bare levels are that slab's, and the work is measured against it."]}, "run_times": ["structure search with the learned potential PET-MAD and D3 (268 atoms): 686 s on 16 vCPUs (AMD EPYC).", "r²SCAN+rVV10 potentials and edges of a bulk crystal in our DFT code, 2 runs (2 to 4 atoms): 3 to 4 s each on 16 vCPUs (AMD EPYC).", "HSE06 band edges of a bulk crystal in our DFT code, 2 runs (2 to 4 atoms): 7 to 8 s each on 16 vCPUs (AMD EPYC, Intel Xeon).", "r²SCAN+rVV10 relaxation of a slab in our DFT code, 5 runs (128 to 268 atoms): 171 to 1,701 s each on 16 vCPUs (AMD EPYC, Intel Xeon).", "r²SCAN+rVV10 single point of a slab in our DFT code, 5 runs (128 to 268 atoms): 82 to 551 s each on 16 vCPUs (AMD EPYC, Intel Xeon)."]}